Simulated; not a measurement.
{"reaction": "IrCl(CO)3 + SiH2Cl2 → IrH(CO)3 + SiHCl3", "what": "Exchange of ligands in the gas: Cl on Ir changes places with H on the Si of SiH2Cl2.", "about": "One reaction of two uncharged molecules in the gas. The first is a precursor for atomic layer or chemical vapour deposition, a fragment of one or the product of its earlier exchanges, and the other a co-reactant, etchant, by-product or radical that it may meet. Such reactions run where doses overlap, and are only analogues of those on a surface. The reaction was listed by rule, so the same pair may react faster in another way, and its molecules may never have been made. Each is taken as a monomer, though some, such as BH3 and many of Al's, dimerise. Formulas show which atoms are joined, and no multiple bonds.", "method": {"program": "PySCF 2.15.1, in Gaussian basis sets with density fitting. Elements beyond Kr have scalar-relativistic core potentials, and lighter ones no relativity.", "search": "The learned potential OrbMol-v2 searched each molecule's shapes, conformers and spins. It sought the path from random guesses with the bonds half made, and by drawing the free molecules together, and followed each saddle down on both sides. Isomers of one complex are taken to interconvert freely.", "structures": "The lowest few forms of each molecule and the lowest path's saddles were relaxed in ωB97X-D3(BJ), in def2-TZVP with def2-SVP on C and H. So were that path's intermediates, and the reactants' complex and the deepest one where the potential binds them by over 34 kJ/mol, in one whole spin. That functional also gave the harmonic vibrations (by finite differences), the dipoles, the Mayer bond orders and the Hirshfeld charges, whose free atoms are spherical, spin-restricted Hartree–Fock ones.", "energies": "Single points on those structures in def2-TZVPD, with no counterpoise correction. ωB97M-V is the main method, and each molecule has the spin that is lowest in it. Open shells are unrestricted, and so is a singlet saddle, pair's complex or molecule with a partly filled d shell, where ωB97X-D3(BJ) finds that lower. Those states were tested for stability only in that functional, from which the others start. The d⁰ molecules of Cr, Ru and Os were tested too, unless a doubt says otherwise, but are taken as open shells only where all four functionals prefer that by 8 kJ/mol or more, since exact exchange favours it. Other singlet molecules are restricted and untested. r²SCAN has no exact exchange, and usually puts barriers too low. Spin–orbit coupling is left out, but for the levels of free O, OH and halogen atoms, which are from separate first-order PBE0 runs in our DFT code.", "CCSD(T)": "On restricted Hartree–Fock orbitals with a frozen core, in def2-TZVPP, plus MP2's change on going to def2-QZVPP. It isn't extrapolated to a complete basis. Transition metals' outer s and p shells, and the d shells of Ga to Br and In to I, are correlated in these valence bases with no counterpoise correction, which overbinds their saddles and complexes (by up to 26 kJ/mol, or 39%, in a few tests in MP2).", "thermal_terms": "Ideal gases at 1 bar, of rigid rotors with unscaled harmonic vibrations, each in one conformer. The entropy of modes under about 100 cm⁻¹ is damped by Grimme's formula. All the methods share these terms.", "rates": "Transition-state theory from the free reactants over each saddle, with Eckart's tunnelling. That is in series with their meeting, as hard spheres 5 Å across, and with the products' parting, by detailed balance with such a meeting (or for a single product, with its falling apart at kT/h). They're forward rates, in the limit of high pressure, with any complex in a steady state. An error of 10 kJ/mol changes one eightfold at 300 °C. The shared entropies' error can be tenfold too, and isn't in the spread."}, "known_errors": ["Against measurements on small molecules, ωB97M-V missed three of our five marks. Its reaction enthalpies are off by 7 kJ/mol on average (8%) in 27 cases with no transition metal, which passed, and by 20 (24%) in 14 with one, which missed. Its 16 rates of abstraction are off threefold on average, which passed. Its 12 other rates are off twentyfold, and their changes between like cases by 106%, which missed. The worst are its only two of transition metals: Ti(NMe2)4 with NH3 is ten million times too slow, for no known reason, and Fe(CO)4 with H2, which changes spin, 20,000 times too fast. Its 20 activation energies are off by 7 kJ/mol (42%), which missed. In that order CCSD(T), which lacks that Ti case, is off by 6%, 16%, elevenfold, eightfold and 21%. Four more cases have no calculated rate. Nearly all the rates are of silanes and germanes, and none is of Mo, W, Ru, Rh or Ir, nor of an exchange between centres, a silylation, an addition to an oxo or a transfer of O.", "In 47 random cases with a rate, most of them small, a separate search from other random starts gave one over ten times higher in 1 (2%), by 300,000 times, and over ten times lower in 2.", "DFT refines only the potential's lowest saddle for a stage, unless that fails. "], "molecules": {"IrCl(CO)3": {"spin": "singlet", "reacting_bonds": ["Ir–Cl 2.33 Å, order 0.75"], "charges_e": ["Ir -0.00"], "dipole_D": 2.78, "symmetry_number": 2}, "SiH2Cl2": {"spin": "singlet", "reacting_bonds": ["Si–H 1.47 Å, order 0.94"], "charges_e": ["Si +0.35"], "dipole_D": 1.23, "symmetry_number": 2}, "IrH(CO)3": {"spin": "singlet", "reacting_bonds": ["Ir–H 1.65 Å, order 0.78"], "charges_e": ["Ir -0.10"], "dipole_D": 0.53, "symmetry_number": 2}, "SiHCl3": {"spin": "singlet", "reacting_bonds": ["Si–Cl 2.03 Å, order 1.22"], "charges_e": ["Si +0.35"], "dipole_D": 0.83, "symmetry_number": 3}}, "reaction_enthalpy_at_298_K_kJ_mol": {"ωB97M-V": -26.3, "PW6B95-D3(BJ)": -23.7, "PBE0-D3(BJ)": -26.9, "r²SCAN-D4": -27.4, "CCSD(T)": -20.4, "range": "7.0 kJ/mol, 28% of their mean size", "signs": "agree"}, "of_which_zero_point_kJ_mol": -2.1, "reaction_entropy_at_298_K_J_mol_K": 2.0, "ωB97M-V_reaction_free_energy_at_1_bar_kJ_mol": {"100 °C": -27.3, "200 °C": -27.9, "300 °C": -28.6, "400 °C": -29.4}, "paths": [{"whole_spin": "singlet", "tries": 192, "path": "The lowest found. A lower one may exist.", "stages": [{"saddle_between": "the reactants' complex and an intermediate that of the reacting bonds has only the old Ir–Cl and the new Ir–H, by descents in DFT", "imaginary_mode_cm-1": "71i", "enthalpy_over_the_free_reactants_at_298_K_kJ_mol": {"ωB97M-V": 15.1, "PW6B95-D3(BJ)": 20.2, "PBE0-D3(BJ)": 8.3, "r²SCAN-D4": 9.6, "CCSD(T)": 17.4, "range": "11.9 kJ/mol, 84% of their mean size", "signs": "agree"}, "of_which_zero_point_kJ_mol": 1.6, "entropy_at_298_K_J_mol_K": -173.5, "parting": ["Ir–Cl 2.37 Å, order 0.71", "Si–H 1.54 Å, order 0.81"], "forming": ["Ir–H 1.88 Å, order 0.14", "Si–Cl 3.43 Å, order 0.04"], "other_bonds_between_the_two": ["Ir–Si 2.84 Å, order 0.14"], "charge_on_the_first_reactants_atoms_e": 0.0, "structure_Å": "Ir 0.00 0.00 0.00; C -0.09 -1.86 0.29; O -0.14 -2.98 0.46; C 1.58 0.23 1.12; O 2.45 0.42 1.83; C -1.92 0.18 0.01; O -3.05 0.34 0.07; Cl 0.08 2.34 -0.33; Cl 1.14 0.43 -4.36; Si -0.16 0.03 -2.84; H -1.18 1.08 -2.82; H 0.84 -0.15 -1.68; Cl -1.03 -1.79 -3.17"}, {"saddle_between": "an intermediate that of the reacting bonds has only the old Ir–Cl and the new Ir–H and the products' complex, by descents in DFT", "imaginary_mode_cm-1": "130i", "enthalpy_over_the_free_reactants_at_298_K_kJ_mol": {"ωB97M-V": 22.6, "PW6B95-D3(BJ)": 32.9, "PBE0-D3(BJ)": 20.7, "r²SCAN-D4": 23.5, "CCSD(T)": 34.3, "range": "13.6 kJ/mol, 51% of their mean size", "signs": "agree"}, "of_which_zero_point_kJ_mol": 2.1, "entropy_at_298_K_J_mol_K": -182.3, "parting": ["Ir–Cl 2.46 Å, order 0.38", "Si–H 2.80 Å, order 0.04"], "forming": ["Ir–H 1.62 Å, order 0.78", "Si–Cl 2.20 Å, order 0.86"], "other_bonds_between_the_two": ["Ir–Si 2.61 Å, order 0.42"], "charge_on_the_first_reactants_atoms_e": 0.15, "structure_Å": "Ir 0.00 0.00 0.00; C -0.16 -1.82 -0.41; O -0.23 -2.94 -0.64; C 0.16 0.45 1.95; O 0.31 0.57 3.07; C -1.93 0.43 -0.28; O -3.02 0.66 -0.46; Cl 0.69 2.09 -1.09; Cl 1.86 1.44 -3.87; Si 0.74 0.37 -2.47; H 1.58 -0.34 0.11; H 1.54 -0.86 -2.52; Cl -1.07 0.19 -3.41"}], "lowest_complexes_found": [{"what": "an intermediate that of the reacting bonds has only the old Ir–Cl and the new Ir–H", "enthalpy_over_the_free_reactants_at_298_K_kJ_mol": {"ωB97M-V": -73.0, "PW6B95-D3(BJ)": -51.3, "PBE0-D3(BJ)": -65.7, "r²SCAN-D4": -59.3, "range": "21.7 kJ/mol, 35% of their mean size", "signs": "agree"}, "entropy_at_298_K_J_mol_K": -169.4, "parting": ["Ir–Cl 2.37 Å, order 0.69", "Si–H 2.67 Å, order 0.09"], "forming": ["Ir–H 1.60 Å, order 0.77", "Si–Cl 3.06 Å, order 0.12"], "other_bonds_between_the_two": ["Ir–Si 2.38 Å, order 0.75"], "charge_on_the_first_reactants_atoms_e": 0.16}]}], "rates": {"°C": [100, 200, 300, 400], "log10_rate_constant_cm3_per_molecule_and_s": {"ωB97M-V": [-19.2, -18.4, -17.9, -17.5], "PW6B95-D3(BJ)": [-20.6, -19.5, -18.8, -18.3], "PBE0-D3(BJ)": [-18.9, -18.2, -17.7, -17.3], "r²SCAN-D4": [-19.3, -18.5, -17.9, -17.5], "CCSD(T)": [-20.8, -19.7, -18.9, -18.4], "range": [1.9, 1.5, 1.2, 1.1]}, "ωB97M-V_log10_chance_per_collision": [-9.6, -8.9, -8.4, -8.0], "ωB97M-V_limited_at_300_°C_by": "a saddle", "ωB97M-V_tunnelling_factor_at_the_highest_saddle": [1.0, 1.0, 1.0, 1.0]}, "run_times": ["search over shapes, conformers and spins, with the learned potential OrbMol-v2, 4 runs (5 to 8 atoms): 13 to 33 s each on 4 vCPUs (AMD EPYC, Intel Xeon).", "ωB97X-D3(BJ) relaxations and vibrations, and single points in four functionals, in PySCF, 2 runs (8 atoms): 1,010 to 3,676 s each on 16 vCPUs (AMD EPYC, Intel Xeon).", "ωB97X-D3(BJ) relaxations and vibrations, and single points in four functionals, in PySCF (5 atoms): 66 s on 4 vCPUs (AMD EPYC).", "ωB97X-D3(BJ) relaxations and vibrations, and single points in four functionals, in PySCF (5 atoms): 83 s on 8 vCPUs (Intel Xeon).", "search for a reaction's path, with the learned potential OrbMol-v2, 2 runs (13 atoms): 350 to 853 s each on 16 vCPUs (AMD EPYC).", "ωB97X-D3(BJ) saddle search and vibrations, and single points in four functionals, in PySCF, 2 runs (13 atoms): 2,867 to 4,817 s each on 16 vCPUs (AMD EPYC, Intel Xeon).", "ωB97X-D3(BJ) relaxation of a complex, its vibrations, and single points in four functionals, in PySCF (13 atoms): 1,815 s on 16 vCPUs (AMD EPYC).", "CCSD(T) in a triple-zeta basis, and MP2 in that and a quadruple-zeta one, in PySCF, 2 runs (13 atoms): 7,183 to 7,574 s each on 32 vCPUs (AMD EPYC).", "CCSD(T) in a triple-zeta basis, and MP2 in that and a quadruple-zeta one, in PySCF, 2 runs (8 atoms): 777 to 1,254 s each on 16 vCPUs (AMD EPYC, Intel Xeon).", "CCSD(T) in a triple-zeta basis, and MP2 in that and a quadruple-zeta one, in PySCF, 2 runs (5 atoms): 63 to 143 s each on 4 vCPUs (AMD EPYC)."]}